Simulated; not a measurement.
{"series": "Pairs of B on a site of Mg with a defect on a site of O in rock-salt MgO, at the charge +2", "what_changes": "the partner", "about": "These values are gathered from the members' own records, and the series may have further members that aren't given here. A pair of members is compared in the methods that have both. The methods disagree on it if two put it in opposite orders, each by more than any stated margin, and it's otherwise too close to tell if one is within that margin. Signs are counted likewise. A percentage is null where the mean size is within the margin. Agreement between methods doesn't show that they're right.", "quantities": [{"quantity": "the relaxation volume with the Fermi level tied to the conduction band's edge, in Å³", "methods_and_checks": ["Plane-wave PAW DFT, from supercells' stresses, with each method on its own lattice. Against measurements, and as a share of their mean size, HSE06 missed the volumes of 12 dopants in Si, Ge, GaAs and diamond by 20% on average, the pressure shifts of 16 levels in Si, Ge, GaAs and InP by 19%, and the traceless dipoles of 6 defects in Si and diamond by 26%, with every clear sign right. Most of those levels' shifts are largely the band's own. No other host was checked, and so no oxide or nitride."], "members": [{"member": "F on a site of O", "HSE06": 26.2, "DD-r²SCAN": 25.4, "r²SCAN": 25.0}, {"member": "a vacancy of O", "HSE06": 26.6, "DD-r²SCAN": 26.0, "r²SCAN": 25.5}], "agreement": {"margin": 0.7, "all methods": {"on_each_member's_sign": {"agree": 2, "disagree": 0}, "on_each_pair's_order": {"agree": 0, "disagree": 0, "too_close_to_tell": 1}}, "DD-r²SCAN against HSE06": {"on_each_member's_sign": {"agree": 2, "disagree": 0}, "on_each_pair's_order": {"agree": 0, "disagree": 0, "too_close_to_tell": 1}, "mean_difference": -0.7, "mean_absolute_difference_as_percent_of_the_mean_size": 2.7, "mean_absolute_difference_in_changes_between_members_as_percent_of_their_mean_size": null}, "r²SCAN against HSE06": {"on_each_member's_sign": {"agree": 2, "disagree": 0}, "on_each_pair's_order": {"agree": 0, "disagree": 0, "too_close_to_tell": 1}, "mean_difference": -1.15, "mean_absolute_difference_as_percent_of_the_mean_size": 4.4, "mean_absolute_difference_in_changes_between_members_as_percent_of_their_mean_size": null}}}]}